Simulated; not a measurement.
{"formula": "YPd3Al9", "space_group": "R32", "property": "Bader charges", "method": {"name": "r²SCAN, with Bader's analysis of an all-electron density by linearised augmented plane waves (LAPW), on the structure that was relaxed by PAW", "program": "The DFT code, after a first analysis in the DFT code", "known_error": "LAPW is used since a first analysis by PAW showed a very flat density between the atoms. There a small change of the density can create, remove or multiply the electrons outside the atoms, and the DFT code warns that even a small error or strain can change an atom's charge by over 1 e. We give no figure for LAPW's own error, and these values are for one functional, one volume and one k-mesh, and for its default basis. A larger basis can still change or remove a faint maximum."}, "notes": ["Sites are numbered by element in the order of the structure's list, and are given only where an element's atoms differ by 0.05 e or more.", "A Bader charge is not an oxidation state: in a salt it's usually smaller, and in an alloy it also counts how the atoms share the space.", "Our own script averages the atoms' charges, and gives any maximum of the density on a bond between two like atoms of a non-metal or metalloid to those atoms.", "Electrons between the atoms, as in an electride, count as an atom's unless the density has a maximum there."], "values": {"mean_charges_e": {"Y": 1.56, "Pd": -4.07, "Al": 1.24}, "charges_of_unlike_sites_e": {"Al1": 1.17, "Al2": 1.13, "Al3": 0.97, "Al4": 1.43, "Al5": 1.13, "Al6": 1.34}, "mean_basin_volumes_Å3": {"Y": 15.8, "Pd": 35.5, "Al": 11.4}, "electrons_outside_the_atoms_per_formula_unit": 0.49}, "structure": {"cell": {"a": 7.471, "c": 28.271}, "sites": [["Y", "6c", 0, 0, 0.1669], ["Pd", "18f", -0.0001, 0.6586, 0.4185], ["Al", "6c", 0, 0, 0.0501], ["Al", "6c", 0, 0, 0.2837], ["Al", "6c", 0, 0, 0.384], ["Al", "9d", 0.6667, 0, 0], ["Al", "9e", 0.7956, 0, 0.5], ["Al", "18f", 0, 0.3272, 0.5651]], "relaxed_in": "r²SCAN", "starting_structure": "a guess, made by putting other elements into another crystal's structure, and relaxing or resizing it with learned potentials"}, "ground_state": {"method": "r²SCAN", "program": "dft", "energy_above_hull_meV_per_atom": 0, "magnetic_order": "none"}, "notes_on_the_results": {"notes": ["The density has maxima away from the nuclei, whose 0.49 electrons per formula unit belong to no atom.", "Those maxima are faint: on the way to a nearby nucleus the density falls by at most 0.064%. The charges of a formula unit's atoms add up to the electrons outside the atoms, and so depend on them too.", "Without the faint maxima, the charge of one of Al's sites would be about 0.33 e lower, by a rough estimate that shares each maximum equally among its nearest atoms.", "A run by PAW on the same build, with a cutoff of 700 eV, has 0.47 electrons per formula unit outside the atoms, and the same charges within 0.04 e."]}, "run_times": {"this_property": ["r²SCAN single point with Bader charges (26 atoms, 196 k-points): 42 s on 16 vCPUs (AMD EPYC).", "r²SCAN all-electron LAPW single point with Bader charges (26 atoms, 196 k-points): 7.4 min on 4 vCPUs (Intel Xeon).", "r²SCAN single point with Bader charges (26 atoms, 196 k-points, 700 eV cutoff): 96 s on 4 vCPUs (Intel Xeon).", "Together these used 47 vCPU-minutes."]}}